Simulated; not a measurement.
{"material": "P6₃/mmc ZrNi₃(10-10) on R-3m YOF(0001)", "family": "metals on semiconductors and insulators", "design": {"substrate": "YOF", "film": "ZrNi3", "fit": 1}, "method": "One abrupt interface between two stoichiometric slabs in vacuum, at 0 K, with the film strained to the substrate. Indices are on the axes of each space group's standard setting. Each crystal was relaxed beforehand in r²SCAN+rVV10 in VASP. The learned potential PET-MAD ranked its faces and endings, and with D3 chose the arrangement, and but for magnetic metals and some other magnets set the film's thinning and inner displacements and each slab's far face, which DFT holds as they are. r²SCAN+rVV10 in our DFT code (PAW, 480 eV, dipole correction) relaxed up to 6 Å on each side of the interface, and the same atoms of each slab alone, for up to three pairs of endings. The values are those of the pair with the highest work of separation less the cost of its two cuts, which is the potential's less what the bare slabs gain in DFT. Band edges are those of the unstrained bulk crystals in HSE06, plus any spin–orbit shift from r²SCAN in VASP, lined up by the atoms' potentials in each slab's middle, and followed to the interface along any field there.", "check_against_measurements": {"summary": "The barriers were compared with published measurements on 249 pairs, whatever face was measured and with a pair's two barriers related by its measured gap, and were 0.45 eV off for electrons and 0.53 for holes (root mean square), with the largest misses on wide gaps. Their differences between two substrates under one metal beat predicting none, though for electrons only narrowly without the gaps of over 5 eV, but those between two metals on one substrate didn't: they were 0.44 eV off against 0.38, though 70% of those measured at 0.2 eV or more had the right sign. The works were compared with those of 62 pairs, mostly from liquid drops on ceramics or glass and then raised by 28% (the median by which the solid metals' calculated surface energies exceed their liquids' measured surface tensions), and were 0.76 J/m² too high on average, most of all on nitrides, SiC and diamond, and their differences were worse than predicting none (1.04 against 0.54 J/m²). The dipole is unchecked. Where two metals' barriers were calculated to differ by 0.65 eV or more, the measured difference was typically a third of that, so a ranking of metals is the calculation's, and may not hold in real contacts. The 25 electron barriers that were calculated at 0.6 eV or less, with 1.5 eV or more for holes, were 0.5 eV too low on average. About a fifth of the library was added after this comparison: most of its magnets, ordered alloys and semimetals, every crystal of over 24 atoms, and those with Pr, Nd or a noble gas. Eleven electron barriers with those metals, seven of them Cr's, were then 0.77 eV off, or 0.43 without Cr on BN, which was 2.2 eV too low. Three more were stopped unfinished.", "properties": {"electron barrier": {"bar": "missed, with an error in a change of substrate of 0.63 eV, against a bar of 0.40 and 1.31 for predicting no change", "least_change_taken_as_resolved": "0.65 eV"}, "hole barrier": {"bar": "missed, with an error in a change of substrate of 0.80 eV, against a bar of 0.40 and 1.71 for predicting no change", "least_change_taken_as_resolved": "0.8 eV"}}, "failed": {"a barrier's change between two metals on one substrate": "an error of 0.44 eV, against a bar of 0.40 and 0.38 for predicting no change", "work of separation": "an error in a change of 1.04 J/m², against a bar of 0.45 and 0.54 for predicting no change"}}, "known_limit": "Against measurements of liquid metals on crystals with a gap, this method's works of separation did worse than predicting no change. They are those of ideal, clean faces, and can be many times the measured ones, above all on diamond, SiC and nitrides. Our DFT code often warns that a k-mesh, which is shifted off Γ, lacks the crystal's symmetry. For 107 bulk crystals with that warning, the HSE06 gaps were within 0.1 eV of VASP's. Its effect on the slabs is untested.", "warnings": ["Nothing tests how far the two crystals would react in time, or whether this interface could be grown. Other faces, endings or oxygen contents can give very different values."], "substrate": {"formula": "YOF", "space_group": "R-3m", "lattice_lengths_A": [3.786, 3.786, 18.832], "face": "(0001)", "cells_in_the_ending": 1, "outer_planes_before_relaxing": "F, Y at 1.0 Å, O at 1.6 Å", "on_the_relaxed_bare_face": "each element's outermost atom lies at a depth of 0.0 Å for F, 1.1 Å for Y and 1.6 Å for O", "hse06_gap_eV": 6.66, "r2scan_rvv10_gap_without_spin_orbit_coupling_eV": 5.47, "spin_orbit_coupling_included": true, "bare_ionisation_energy_eV": 7.53, "bare_electron_affinity_eV": 0.87}, "film": {"formula": "ZrNi3", "space_group": "P6_3/mmc", "lattice_lengths_A": [5.248, 5.248, 4.263], "face": "(10-10)", "cells_in_the_ending": 1, "outer_planes_before_relaxing": "ZrNi, Ni₂ at 0.8 Å, Ni₂ at 2.2 Å, ZrNi at 3.0 Å", "on_the_relaxed_bare_face": "each element's outermost atom lies at a depth of 0.0 Å for Zr and 0.2 Å for Ni", "note": "The lattice lengths are the unstrained crystal's, and the bare levels the strained film's.", "bare_work_function_eV": 3.91}, "fit": "4 cells of ZrNi₃(10-10) on 7 of YOF(0001), with [1-21-6] along [41-50], in 86.9 Å² and 222 atoms; the film is strained by +1.7% and −4.6% in the plane and +1.1% along its normal", "values": {"electron_barrier_eV": 2.23, "hole_barrier_eV": 4.43, "work_of_separation_J_per_m2": 0.87, "shortest_distance_across_A": 2.19, "interface_dipole_eV": 0.81}, "standard_errors": {}, "definitions": {"electron_barrier_eV": "The substrate's conduction edge less the Fermi level.", "hole_barrier_eV": "The Fermi level less the substrate's valence edge.", "work_of_separation_J_per_m2": "The energy to part the interface into two relaxed slabs, with the film still strained.", "shortest_distance_across_A": "The shortest distance between an atom of the substrate and one of the film.", "interface_dipole_eV": "How far joining raises the film's levels against the substrate's, from where a common vacuum level puts them."}, "search": ["the learned potential PET-MAD, with D3's dispersion, relaxed 32 placings of 2 pairs of endings, and has a work of separation of 1.17 J/m² for this one", "YOF ends, before relaxing and in one cell of its face, in F, Y at 1.0 Å, O at 1.6 Å", "ZrNi₃ ends, before relaxing and in one cell of its face, in ZrNi, Ni₂ at 0.8 Å, Ni₂ at 2.2 Å, ZrNi at 3.0 Å"], "other_endings": ["in the same DFT with ZrNi₃ ending in Ni₂, ZrNi at 0.8 Å, ZrNi at 2.4 Å, which ranks 0.30 J/m² behind: electron barrier 3.02 eV, hole barrier 3.64 eV, dipole +1.07 eV and work of separation 0.60 J/m², with a bare work function of 4.97 eV for ZrNi₃ and Ni–F nearest across (its joined cell's furthest atom, of Zr, moved 0.18 Å)"], "bonding": "shortest distance across 2.19 Å (Zr–F, the film's atom first); contacts within 1.17 times their covalent radii and 0.7 Å of both atoms' shortest: Zr–F 4.6 per nm² at 2.19–2.25 Å, Ni–Y 2.3 per nm² at 3.56–3.62 Å", "structure": {"cell_A": [[-1.893, 9.836, 0.0], [-7.572, -6.558, 0.0], [0.0, 0.0, 46.08]], "symbols": "F Y O O Y F F Y O O Y F F Y O O Y F F Y O O Y F F Y O O Y F F Y O O Y F F Y O O Y F F Y O O Y F F Y O O Y F F Y O O Y F F Y O O Y F F Y O O Y F F Y O O Y F F Y O O Y F F Y O O Y F F Y O O Y F F Y O O Y F F Y O O Y F F Y O O Y F F Y O O Y F F Y O O Y F Zr Ni Ni Ni Ni Ni Ni Zr Zr Ni Ni Ni Ni Ni Ni Zr Zr Ni Ni Ni Ni Ni Ni Zr Zr Ni Ni Ni Ni Ni Ni Zr Zr Ni Ni Ni Ni Ni Ni Zr Zr Ni Ni Ni Ni Ni Ni Zr Zr Ni Ni Ni Ni Ni Ni Zr Zr Ni Ni Ni Ni Ni Ni Zr Zr Ni Ni Ni Ni Ni Ni Zr Zr Ni Ni Ni Ni Ni Ni Zr Zr Ni Ni Ni Ni Ni Ni Zr Zr Ni Ni Ni Ni Ni Ni Zr", "substrate_atoms": 126, "positions_from_the_learned_potential_A": [[-3.78, -2.18, 7.04], [-5.68, -1.09, 8.1], [-5.68, -3.28, 8.67], [-5.68, -1.09, 10.35], [-7.57, 0.0, 10.92], [-3.79, -2.19, 11.98], [-3.79, -0.0, 13.33], [-3.79, -2.19, 14.38], [-5.68, -1.09, 14.94], [-3.79, -2.19, 16.65], [-5.68, -1.09, 17.21], [-5.68, -3.28, 18.25], [-5.69, -1.12, 19.66], [-7.6, 0.01, 20.63], [-3.78, -2.18, 21.24], [-3.73, 0.04, 22.96], [-3.85, -2.23, 23.46], [-5.68, -1.1, 24.39], [-5.68, 1.1, 7.04], [-7.57, 2.19, 8.1], [-7.57, 0.0, 8.67], [-7.57, 2.19, 10.35], [-0.0, 0.0, 10.92], [-5.68, 1.09, 11.98], [-5.68, 3.28, 13.33], [-5.68, 1.09, 14.38], [-7.57, 2.19, 14.94], [-5.68, 1.09, 16.65], [-7.57, 2.19, 17.21], [-7.57, 0.0, 18.25], [-7.58, 2.18, 19.65], [-7.57, -6.55, 20.64], [-5.68, 1.05, 21.19], [-5.65, 3.25, 22.84], [-5.68, 1.04, 23.4], [-7.04, 2.34, 24.84], [-1.89, 1.1, 7.04], [-3.79, 2.19, 8.1], [-3.78, 0.0, 8.67], [-3.79, 2.19, 10.35], [-5.68, 3.28, 10.92], [-1.89, 1.09, 11.98], [-1.89, 3.28, 13.33], [-1.89, 1.09, 14.38], [-3.79, 2.19, 14.94], [-1.89, 1.09, 16.65], [-3.79, 2.19, 17.21], [-3.79, 0.0, 18.25], [-3.76, 2.18, 19.67], [-5.66, 3.27, 20.62], [-1.85, 1.11, 21.3], [-1.91, 3.25, 23.12], [-1.88, 1.08, 23.54], [-4.28, 2.21, 24.83], [-3.78, 4.38, 7.04], [-5.68, 5.46, 8.1], [-5.68, 3.28, 8.67], [-5.68, 5.47, 10.35], [-5.68, -3.28, 10.92], [-3.79, 4.37, 11.98], [-3.79, 6.56, 13.33], [-3.79, 4.37, 14.38], [-5.68, 5.46, 14.94], [-3.79, 4.37, 16.65], [-5.68, 5.46, 17.21], [-5.68, 3.28, 18.25], [-5.67, 5.46, 19.67], [-5.69, -3.28, 20.63], [-3.75, 4.38, 21.26], [-3.77, 6.57, 22.98], [-3.85, 4.37, 23.51], [-5.72, 5.43, 24.43], [-7.57, 4.38, 7.04], [-7.57, -4.37, 8.1], [-9.46, 3.28, 8.67], [-7.57, -4.37, 10.35], [-1.89, 3.28, 10.92], [-7.57, 4.37, 11.98], [-5.68, -3.28, 13.33], [-7.57, 4.37, 14.38], [-7.57, -4.37, 14.94], [-7.57, 4.37, 16.65], [-7.57, -4.37, 17.21], [-9.47, 3.28, 18.25], [-7.58, -4.35, 19.66], [-1.9, 3.28, 20.68], [-7.59, 4.35, 21.21], [-5.71, -3.3, 22.88], [-7.49, 4.36, 23.43], [-7.26, -4.25, 24.73], [-7.57, -2.18, 7.04], [-1.89, 5.46, 8.1], [-1.89, 3.28, 8.67], [-1.89, 5.47, 10.35], [-3.79, 6.56, 10.92], [-7.57, -2.19, 11.98], [-7.57, -0.0, 13.33], [-7.57, -2.19, 14.38], [-1.89, 5.46, 14.94], [-7.57, -2.19, 16.65], [-1.89, 5.46, 17.21], [-1.89, 3.28, 18.25], [-1.89, 5.48, 19.66], [-3.79, 6.56, 20.66], [-7.61, -2.17, 21.27], [-7.64, 0.06, 22.97], [-7.53, -2.15, 23.48], [-1.88, 5.53, 24.66], [-1.89, 7.65, 7.04], [-1.89, -1.09, 8.1], [-3.78, 6.56, 8.67], [-1.89, -1.09, 10.35], [-3.79, 0.0, 10.92], [-1.89, 7.65, 11.98], [-1.89, 9.84, 13.33], [-1.89, 7.65, 14.38], [-1.89, -1.09, 14.94], [-1.89, 7.65, 16.65], [-1.89, -1.09, 17.21], [-3.79, 6.56, 18.25], [-1.89, -1.08, 19.66], [-3.76, -0.0, 20.65], [-1.92, 7.69, 21.26], [-9.45, 3.27, 23.1], [-1.93, 7.65, 23.48], [-2.12, -1.11, 24.71], [-4.27, 0.78, 39.04], [-6.17, -0.85, 38.82], [-1.84, 0.02, 38.27], [-3.86, -1.73, 38.27], [-5.25, -0.06, 36.79], [-3.3, 1.63, 36.79], [-4.75, -2.49, 36.08], [-2.85, -0.85, 36.03], [-2.38, 2.42, 34.48], [-4.27, 0.78, 34.37], [-3.75, -1.64, 33.66], [-1.95, -0.07, 33.66], [-3.37, 1.57, 32.24], [-5.17, 0.0, 32.24], [-2.86, -0.85, 31.53], [-4.75, -2.49, 31.41], [-4.28, 0.79, 29.86], [-6.16, -0.85, 29.8], [-1.88, -0.03, 29.13], [-3.83, -1.7, 29.1], [-5.28, -0.06, 27.59], [-3.27, 1.64, 27.64], [-0.99, 0.79, 27.13], [-2.77, -0.9, 26.79], [-8.06, -2.49, 39.04], [-2.38, 2.43, 38.82], [-5.63, -3.26, 38.27], [-7.65, -5.01, 38.27], [-1.46, 3.22, 36.79], [-7.08, -1.65, 36.79], [-0.96, 0.78, 36.08], [-6.64, -4.13, 36.03], [-6.17, -0.86, 34.48], [-8.06, -2.49, 34.37], [-7.54, -4.92, 33.66], [-5.74, -3.35, 33.66], [-7.16, -1.71, 32.24], [-1.39, 3.28, 32.24], [-6.64, -4.14, 31.53], [-0.96, 0.78, 31.43], [-8.05, -2.49, 29.88], [-2.39, 2.42, 29.84], [-5.66, -3.28, 29.1], [-7.62, -4.97, 29.13], [-1.52, 3.2, 27.67], [-7.06, -1.62, 27.6], [-4.76, -2.47, 27.06], [-6.73, -4.09, 26.81], [-3.33, 7.34, 39.04], [-5.22, 5.7, 38.82], [-8.47, 0.02, 38.27], [-2.91, 4.83, 38.27], [-4.3, 6.5, 36.79], [-2.35, 8.19, 36.79], [-3.8, 4.06, 36.08], [-1.91, 5.7, 36.03], [-9.01, 2.42, 34.48], [-3.33, 7.34, 34.37], [-2.81, 4.92, 33.66], [-8.58, -0.07, 33.66], [-2.43, 8.12, 32.24], [-4.23, 6.56, 32.24], [-1.91, 5.7, 31.53], [-3.81, 4.06, 31.42], [-3.33, 7.34, 29.88], [-5.22, 5.7, 29.81], [-8.49, -0.0, 29.1], [-2.89, 4.85, 29.13], [-4.35, 6.47, 27.64], [-2.3, 8.2, 27.63], [-7.61, 0.78, 27.07], [-1.92, 5.67, 26.8], [-7.11, 4.06, 39.04], [-9.01, 2.43, 38.82], [-4.68, 3.3, 38.27], [-6.7, 1.55, 38.27], [-8.09, 3.22, 36.79], [-6.14, 4.91, 36.79], [-7.59, 0.78, 36.08], [-5.69, 2.42, 36.03], [-5.22, 5.7, 34.48], [-7.11, 4.06, 34.37], [-6.59, 1.64, 33.66], [-4.79, 3.2, 33.66], [-6.21, 4.84, 32.24], [-8.01, 3.28, 32.24], [-5.7, 2.42, 31.53], [-7.58, 0.78, 31.41], [-7.11, 4.06, 29.86], [-9.0, 2.42, 29.82], [-4.73, 3.26, 29.1], [-6.66, 1.59, 29.07], [-8.13, 3.23, 27.64], [-6.14, 4.93, 27.59], [-3.82, 4.11, 27.12], [-5.67, 2.45, 26.67]], "relaxed_positions_A": [[-3.78, -2.18, 7.04], [-5.68, -1.09, 8.1], [-5.68, -3.28, 8.67], [-5.68, -1.09, 10.35], [-7.57, 0.0, 10.92], [-3.79, -2.19, 11.98], [-3.79, 0.0, 13.33], [-3.79, -2.19, 14.38], [-5.68, -1.09, 14.94], [-3.79, -2.19, 16.65], [-5.68, -1.09, 17.21], [-5.68, -3.28, 18.25], [-5.69, -1.11, 19.61], [-7.6, 0.03, 20.66], [-3.79, -2.22, 21.19], [-3.72, -0.03, 22.86], [-3.85, -2.25, 23.44], [-5.65, -1.08, 24.32], [-5.68, 1.1, 7.04], [-7.57, 2.19, 8.1], [-7.57, 0.0, 8.67], [-7.57, 2.19, 10.35], [-0.0, 0.0, 10.92], [-5.68, 1.09, 11.98], [-5.68, 3.28, 13.33], [-5.68, 1.09, 14.38], [-7.57, 2.19, 14.94], [-5.68, 1.09, 16.65], [-7.57, 2.19, 17.21], [-7.57, 0.0, 18.25], [-7.58, 2.18, 19.62], [-7.58, -6.55, 20.7], [-5.67, 1.05, 21.18], [-5.68, 3.25, 22.81], [-5.62, 1.04, 23.4], [-6.99, 2.34, 24.79], [-1.89, 1.1, 7.04], [-3.79, 2.19, 8.1], [-3.78, 0.0, 8.67], [-3.79, 2.19, 10.35], [-5.68, 3.28, 10.92], [-1.89, 1.09, 11.98], [-1.89, 3.28, 13.33], [-1.89, 1.09, 14.38], [-3.79, 2.19, 14.94], [-1.89, 1.09, 16.65], [-3.79, 2.19, 17.21], [-3.79, 0.0, 18.25], [-3.76, 2.18, 19.63], [-5.66, 3.27, 20.63], [-1.85, 1.11, 21.28], [-1.84, 3.29, 23.01], [-1.93, 1.11, 23.58], [-3.86, 2.14, 24.39], [-3.78, 4.38, 7.04], [-5.68, 5.46, 8.1], [-5.68, 3.28, 8.67], [-5.68, 5.47, 10.35], [-5.68, -3.28, 10.92], [-3.79, 4.37, 11.98], [-3.79, 6.56, 13.33], [-3.79, 4.37, 14.38], [-5.68, 5.46, 14.94], [-3.79, 4.37, 16.65], [-5.68, 5.46, 17.21], [-5.68, 3.28, 18.25], [-5.68, 5.44, 19.62], [-5.71, -3.28, 20.64], [-3.76, 4.37, 21.24], [-3.76, 6.57, 22.94], [-3.84, 4.33, 23.54], [-5.71, 5.44, 24.31], [-7.57, 4.38, 7.04], [-7.57, -4.37, 8.1], [-9.46, 3.28, 8.67], [-7.57, -4.37, 10.35], [-1.89, 3.28, 10.92], [-7.57, 4.37, 11.98], [-5.68, -3.28, 13.33], [-7.57, 4.37, 14.38], [-7.57, -4.37, 14.94], [-7.57, 4.37, 16.65], [-7.57, -4.37, 17.21], [-9.47, 3.28, 18.25], [-7.58, -4.35, 19.62], [-1.88, 3.29, 20.71], [-7.59, 4.35, 21.21], [-5.74, -3.31, 22.86], [-7.51, 4.37, 23.45], [-7.36, -4.26, 24.66], [-7.57, -2.18, 7.04], [-1.89, 5.46, 8.1], [-1.89, 3.28, 8.67], [-1.89, 5.47, 10.35], [-3.79, 6.56, 10.92], [-7.57, -2.19, 11.98], [-7.57, 0.0, 13.33], [-7.57, -2.19, 14.38], [-1.89, 5.46, 14.94], [-7.57, -2.19, 16.65], [-1.89, 5.46, 17.21], [-1.89, 3.28, 18.25], [-1.89, 5.48, 19.62], [-3.78, 6.54, 20.68], [-7.58, -2.13, 21.25], [-7.64, 0.09, 22.97], [-7.54, -2.13, 23.51], [-1.96, 5.49, 24.63], [-1.89, 7.65, 7.04], [-1.89, -1.09, 8.1], [-3.78, 6.56, 8.67], [-1.89, -1.09, 10.35], [-3.79, 0.0, 10.92], [-1.89, 7.65, 11.98], [-1.89, 9.84, 13.33], [-1.89, 7.65, 14.38], [-1.89, -1.09, 14.94], [-1.89, 7.65, 16.65], [-1.89, -1.09, 17.21], [-3.79, 6.56, 18.25], [-1.89, -1.08, 19.62], [-3.75, -0.02, 20.65], [-1.91, 7.68, 21.25], [-9.46, 3.26, 23.08], [-1.95, 7.65, 23.54], [-2.24, -1.12, 24.7], [-4.59, 0.72, 39.06], [-6.48, -0.92, 38.84], [-2.16, -0.05, 38.29], [-4.18, -1.79, 38.29], [-5.56, -0.13, 36.81], [-3.62, 1.56, 36.81], [-5.06, -2.56, 36.1], [-3.17, -0.92, 36.05], [-2.7, 2.36, 34.5], [-4.59, 0.72, 34.39], [-4.07, -1.71, 33.68], [-2.27, -0.14, 33.68], [-3.69, 1.5, 32.26], [-5.49, -0.07, 32.26], [-3.17, -0.92, 31.54], [-5.06, -2.56, 31.41], [-4.6, 0.72, 29.87], [-6.48, -0.92, 29.8], [-2.19, -0.09, 29.13], [-4.15, -1.77, 29.09], [-5.58, -0.12, 27.61], [-3.62, 1.58, 27.62], [-1.3, 0.75, 27.12], [-3.06, -0.95, 26.8], [-8.38, -2.56, 39.06], [-2.7, 2.36, 38.84], [-5.95, -3.33, 38.29], [-7.97, -5.07, 38.29], [-1.78, 3.15, 36.81], [-7.4, -1.72, 36.81], [-1.28, 0.72, 36.1], [-6.96, -4.2, 36.05], [-6.48, -0.92, 34.5], [-8.38, -2.56, 34.39], [-7.86, -4.98, 33.68], [-6.06, -3.42, 33.68], [-7.48, -1.78, 32.26], [-1.7, 3.21, 32.26], [-6.96, -4.2, 31.55], [-1.28, 0.72, 31.43], [-8.38, -2.56, 29.89], [-2.7, 2.35, 29.82], [-5.98, -3.34, 29.1], [-7.93, -5.04, 29.15], [-1.85, 3.12, 27.64], [-7.36, -1.69, 27.61], [-5.05, -2.54, 27.04], [-7.03, -4.17, 26.82], [-3.64, 7.28, 39.06], [-5.54, 5.64, 38.84], [-8.79, -0.05, 38.29], [-3.23, 4.76, 38.29], [-4.62, 6.43, 36.81], [-2.67, 8.12, 36.81], [-4.12, 4.0, 36.1], [-2.23, 5.64, 36.05], [-9.32, 2.36, 34.5], [-3.65, 7.28, 34.39], [-3.12, 4.85, 33.68], [-8.9, -0.14, 33.68], [-2.75, 8.06, 32.26], [-4.54, 6.49, 32.26], [-2.22, 5.64, 31.55], [-4.12, 4.0, 31.42], [-3.65, 7.27, 29.89], [-5.54, 5.64, 29.81], [-8.82, -0.08, 29.12], [-3.21, 4.78, 29.12], [-4.65, 6.39, 27.62], [-2.61, 8.13, 27.65], [-7.92, 0.7, 27.1], [-2.21, 5.58, 26.82], [-7.43, 4.0, 39.06], [-9.32, 2.36, 38.84], [-5.0, 3.23, 38.29], [-7.02, 1.49, 38.29], [-8.4, 3.15, 36.81], [-6.46, 4.84, 36.81], [-7.9, 0.72, 36.1], [-6.01, 2.36, 36.05], [-5.54, 5.63, 34.5], [-7.43, 4.0, 34.39], [-6.91, 1.57, 33.68], [-5.11, 3.14, 33.68], [-6.53, 4.78, 32.26], [-8.33, 3.21, 32.26], [-6.01, 2.35, 31.55], [-7.9, 0.72, 31.43], [-7.43, 4.0, 29.89], [-9.33, 2.36, 29.84], [-5.04, 3.2, 29.12], [-6.99, 1.52, 29.11], [-8.47, 3.16, 27.67], [-6.46, 4.9, 27.62], [-4.15, 4.01, 27.07], [-6.1, 2.44, 26.81]], "largest_force_eV_per_A": 0.04}, "run_times": ["structure search with the learned potential PET-MAD and D3 (222 atoms): 529 s on 16 vCPUs (AMD EPYC).", "r²SCAN+rVV10 potentials and edges of a bulk crystal in our DFT code (6 atoms): 11 s on 16 vCPUs (AMD EPYC).", "HSE06 band edges of a bulk crystal in our DFT code (6 atoms): 9 s on 16 vCPUs (AMD EPYC).", "r²SCAN+rVV10 relaxation of a slab in our DFT code, 5 runs (96 to 222 atoms): 121 to 1,776 s each on 16 vCPUs (AMD EPYC, Intel Xeon).", "r²SCAN+rVV10 single point of a slab in our DFT code, 2 runs (222 atoms): 520 to 553 s each on 60 vCPUs (Intel Xeon).", "r²SCAN+rVV10 single point of a slab in our DFT code, 3 runs (96 to 126 atoms): 139 to 191 s each on 16 vCPUs (AMD EPYC, Intel Xeon)."]}